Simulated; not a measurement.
{"formula": "PaSc2Co2", "space_group": "Immm", "property": "Bader charges", "method": {"name": "r²SCAN, with Bader's analysis of the density", "program": "our DFT code", "known_error": "In our tests on over 100 crystals, our DFT code's and VASP's mean charges of an element differed by 0.01 e in the median, and by about 0.3 e at most, in perchlorates, where our DFT code's match a calculation with all the electrons."}, "notes": ["A Bader charge is not an oxidation state: in a salt it's usually smaller, and in an alloy it also counts how the atoms share the space.", "Our own script averages the atoms' charges, and gives any maximum of the density on a bond between two like atoms of a non-metal or metalloid to those atoms.", "Electrons between the atoms, as in an electride, count as an atom's unless the density has a maximum there.", "The values leave out spin–orbit coupling.", "The remaining notes are on the crystal's structure and ground state.", "Few compounds of Pa have been made, so a missing competing phase is likelier than usual.", "DFT can miss strong correlation in the 5f bands of protactinium, so the real states at the Fermi level may be quite different."], "structure": {"cell": {"a": 3.472, "b": 5.843, "c": 8.947}, "sites": [["Pa", "2a", 0, 0, 0], ["Sc", "4j", 0.5, 0, 0.3079], ["Co", "4h", 0, 0.2124, 0.5]], "relaxed_in": "r²SCAN", "starting_structure": "a guess, made by putting other elements into another crystal's structure, and relaxing or resizing it with learned potentials"}, "values": {"mean_charges_e": {"Pa": 0.18, "Sc": 1.41, "Co": -1.5}, "mean_basin_volumes_Å3": {"Pa": 25.7, "Sc": 12.4, "Co": 20.1}}, "ground_state": {"method": "r²SCAN", "program": "our DFT code", "energy_above_hull_meV_per_atom": 0, "magnetic_order": "none"}, "run_times": {"this_property": ["Our DFT code, r²SCAN single point with Bader charges (5 atoms, 1,152 k-points): 50 s on 4 vCPUs (Intel Xeon)."]}}